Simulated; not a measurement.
{"material": "Pmc2₁ AlInN₂(010) [wurtzite (10-10)] on Pnma Sr₂Ge(100)", "family": "junctions of semiconductors and insulators", "design": {"substrate": "Sr2Ge", "film": "AlInN2", "fit": 1}, "method": "One abrupt interface between two stoichiometric slabs in vacuum, at 0 K, with the film strained to the substrate. Indices are on the axes of each space group's standard setting. Each crystal was relaxed beforehand in r²SCAN+rVV10 in VASP. The learned potential PET-MAD ranked its faces and endings, and with D3 chose the arrangement, and but for magnetic metals and some other magnets set the film's thinning and inner displacements and each slab's far face, which DFT holds as they are. r²SCAN+rVV10 in our DFT code (PAW, 480 eV, dipole correction) relaxed up to 6 Å on each side of the interface, and the same atoms of each slab alone, for up to three pairs of endings. The values are those of the pair with the highest work of separation less the cost of its two cuts, which is the potential's less what the bare slabs gain in DFT. Band edges are those of the unstrained bulk crystals in HSE06, plus any spin–orbit shift from r²SCAN in VASP, lined up by the atoms' potentials in each slab's middle, and followed to the interface along any field there.", "check_against_measurements": {"summary": "The valence offsets were compared with published measurements on 103 pairs, whatever face was measured, and the conduction offsets on 40, many of them derived from measured gaps. They were 0.91 and 0.93 eV off (root mean square). Half of the valence offsets were within 0.38 eV, but 19 missed by over 1 eV, and the worst by 3.9 eV. Sorted afterwards, those with a face that is said to be made neutral by a partly filled plane, or with a warning of a field, did no better than predicting no change, and those with a gap of over 6 eV were about 1.2 eV off. The work and the dipole are unchecked. About a fifth of the library was added after this comparison: most of its magnets, ordered alloys and semimetals, every crystal of over 24 atoms, and those with Pr, Nd or a noble gas.", "properties": {"valence offset": {"bar": "missed, with a mean error in a change of 0.92 eV, against a bar of 0.35 and 1.76 for predicting no change", "least_change_taken_as_resolved": "0.95 eV"}, "conduction offset": {"bar": "missed, with a mean error in a change of 0.70 eV, against a bar of 0.35 and 1.42 for predicting no change", "least_change_taken_as_resolved": "0.95 eV"}}}, "warnings": ["Under this face, AlInN₂'s ordered cell has planes with unlike shares of In and Al, where a random alloy's are alike. So its bare levels and the values belong to this ordering and ending, and needn't be the alloy's.", "AlInN₂ is a small ordered cell, which stands for a crystal whose mixed atoms are usually disordered. Its gap and band edges may differ from a random one's by a few tenths of an eV.", "Nothing tests how far the two crystals would react in time, or whether this interface could be grown. Other faces, endings or oxygen contents can give very different values."], "substrate": {"formula": "Sr2Ge", "space_group": "Pnma", "lattice_lengths_A": [8.11, 5.14, 9.569], "face": "(100)", "cells_in_the_ending": 1, "outer_planes_before_relaxing": "Sr, Sr at 1.1 Å, Ge₂ at 1.9 Å, Sr at 2.7 Å", "on_the_relaxed_bare_face": "each element's outermost atom lies at a depth of 0.0 Å for Sr and 1.3 Å for Ge", "hse06_gap_eV": 0.78, "r2scan_rvv10_gap_without_spin_orbit_coupling_eV": 0.64, "spin_orbit_coupling_included": true, "bare_ionisation_energy_eV": 2.41, "bare_electron_affinity_eV": 1.63}, "film": {"formula": "AlInN2", "space_group": "Pmc2_1", "lattice_lengths_A": [3.288, 5.762, 5.368], "face": "(010)", "cells_in_the_ending": 1, "outer_planes_before_relaxing": "InN, AlN at 1.0 Å, AlN at 2.7 Å", "on_the_relaxed_bare_face": "each element's outermost atom lies at a depth of 0.0 Å for N, 0.1 Å for In and 0.9 Å for Al", "note": "The lattice lengths are the unstrained crystal's, and the bare levels the strained film's.", "hse06_gap_eV": 2.51, "r2scan_rvv10_gap_without_spin_orbit_coupling_eV": 1.75, "spin_orbit_coupling_included": true, "bare_ionisation_energy_eV": 5.79, "bare_electron_affinity_eV": 3.28}, "fit": "3 cells of AlInN₂(010) on 1 of Sr₂Ge(100), with [001] along [010], in 49.2 Å² and 132 atoms; the film is strained by −3.0% and −4.2% in the plane and +2.9% along its normal", "values": {"valence_offset_eV": -1.4, "conduction_offset_eV": 0.34, "work_of_separation_J_per_m2": 1.98, "shortest_distance_across_A": 2.44, "interface_dipole_eV": 1.98, "alignment": "straddling (type I), with the lower conduction edge in Sr₂Ge and the higher valence edge in Sr₂Ge"}, "standard_errors": {}, "definitions": {"valence_offset_eV": "The film's valence edge less the substrate's.", "conduction_offset_eV": "The film's conduction edge less the substrate's.", "work_of_separation_J_per_m2": "The energy to part the interface into two relaxed slabs, with the film still strained.", "shortest_distance_across_A": "The shortest distance between an atom of the substrate and one of the film.", "interface_dipole_eV": "How far joining raises the film's levels against the substrate's, from where a common vacuum level puts them."}, "search": ["the learned potential PET-MAD, with D3's dispersion, relaxed 32 placings, and has a work of separation of 1.98 J/m² for this one", "Sr₂Ge ends, before relaxing and in one cell of its face, in Sr, Sr at 1.1 Å, Ge₂ at 1.9 Å, Sr at 2.7 Å", "AlInN₂ ends, before relaxing and in one cell of its face, in InN, AlN at 1.0 Å, AlN at 2.7 Å", "AlInN₂'s indices are on its ordered cell's axes, and its (010) is the (10-10) face of its parent wurtzite"], "other_endings": [], "bonding": "shortest distance across 2.44 Å (N–Sr, the film's atom first); contacts within 1.17 times their covalent radii and 0.7 Å of both atoms' shortest: N–Sr 8.1 per nm² at 2.44–2.81 Å, In–Ge 2.0 per nm² at 2.91 Å, Al–Sr 4.1 per nm² at 2.99–3.11 Å", "structure": {"cell_A": [[5.14, 0.0, 0.0], [0.0, 9.569, 0.0], [0.0, 0.0, 60.48]], "symbols": "Sr Sr Ge Ge Sr Sr Sr Sr Ge Ge Sr Sr Sr Sr Ge Ge Sr Sr Sr Sr Ge Ge Sr Sr Sr Sr Ge Ge Sr Sr Sr Sr Ge Ge Sr Sr In N Al N N Al N In In N Al N N Al N In In N Al N N Al N In In N Al N N Al N In In N Al N N Al N In In N Al N N Al N In In N Al N N Al N In In N Al N N Al N In In N Al N N Al N In In N Al N N Al N In In N Al N N Al N In In N Al N N Al N In", "substrate_atoms": 36, "positions_from_the_learned_potential_A": [[1.29, 7.73, 6.85], [1.28, 3.78, 7.33], [3.86, 5.86, 8.08], [1.29, 0.98, 8.55], [3.86, 9.0, 9.2], [3.86, 3.12, 10.18], [1.29, 6.47, 10.54], [1.28, 0.75, 11.7], [3.86, 8.6, 12.4], [1.29, 3.81, 12.46], [3.86, 5.54, 13.23], [3.86, 1.68, 14.31], [1.29, 7.89, 14.61], [1.29, 4.03, 15.69], [3.86, 5.76, 16.46], [1.29, 0.97, 16.52], [3.86, 8.82, 17.28], [3.86, 3.11, 18.37], [1.29, 6.46, 18.67], [1.29, 0.75, 19.75], [3.86, 8.6, 20.51], [1.29, 3.81, 20.57], [3.86, 5.54, 21.34], [3.86, 1.68, 22.42], [1.29, 7.89, 22.72], [1.29, 4.03, 23.8], [3.86, 5.76, 24.57], [1.29, 0.97, 24.63], [3.85, 8.81, 25.32], [3.87, 3.08, 26.51], [1.35, 6.41, 26.98], [1.26, 0.51, 27.93], [3.75, 8.44, 28.36], [1.42, 3.7, 28.88], [4.0, 5.64, 29.99], [3.97, 1.96, 30.16], [3.8, 3.77, 53.55], [1.75, 3.77, 53.63], [1.33, 5.37, 52.76], [4.64, 5.37, 52.51], [2.05, 5.37, 50.99], [3.89, 5.37, 50.78], [4.36, 3.77, 49.89], [1.37, 3.77, 49.82], [3.93, 3.78, 47.79], [1.78, 3.77, 47.7], [1.32, 5.37, 46.77], [4.62, 5.38, 46.61], [2.05, 5.38, 45.07], [3.89, 5.37, 44.9], [4.35, 3.77, 43.97], [1.36, 3.78, 43.88], [3.93, 3.78, 41.86], [1.78, 3.77, 41.77], [1.32, 5.37, 40.84], [4.62, 5.38, 40.68], [2.05, 5.38, 39.14], [3.89, 5.37, 38.97], [4.35, 3.77, 38.04], [1.36, 3.78, 37.95], [3.92, 3.78, 35.97], [1.79, 3.78, 35.85], [1.32, 5.35, 34.92], [4.61, 5.36, 34.78], [2.03, 5.33, 33.16], [3.89, 5.32, 33.08], [4.31, 3.77, 32.05], [1.35, 3.76, 31.84], [3.8, 6.96, 53.55], [1.75, 6.96, 53.63], [1.33, 8.56, 52.76], [4.64, 8.56, 52.51], [2.05, 8.56, 50.99], [3.89, 8.56, 50.78], [4.36, 6.96, 49.89], [1.37, 6.96, 49.82], [3.93, 6.97, 47.79], [1.78, 6.96, 47.7], [1.32, 8.56, 46.77], [4.62, 8.57, 46.61], [2.05, 8.57, 45.07], [3.89, 8.56, 44.9], [4.35, 6.96, 43.97], [1.36, 6.97, 43.88], [3.93, 6.97, 41.86], [1.78, 6.96, 41.77], [1.32, 8.56, 40.84], [4.62, 8.57, 40.68], [2.05, 8.57, 39.14], [3.89, 8.56, 38.97], [4.35, 6.96, 38.04], [1.36, 6.97, 37.95], [3.93, 6.97, 35.94], [1.78, 6.95, 35.84], [1.32, 8.57, 34.95], [4.63, 8.55, 34.75], [2.07, 8.57, 33.24], [3.91, 8.57, 33.01], [4.32, 6.92, 32.11], [1.29, 7.0, 32.15], [3.8, 0.58, 53.55], [1.75, 0.58, 53.63], [1.33, 2.18, 52.76], [4.64, 2.18, 52.51], [2.05, 2.18, 50.99], [3.89, 2.18, 50.78], [4.36, 0.58, 49.89], [1.37, 0.58, 49.82], [3.93, 0.59, 47.79], [1.78, 0.58, 47.7], [1.32, 2.18, 46.77], [4.62, 2.19, 46.61], [2.05, 2.19, 45.07], [3.89, 2.18, 44.9], [4.35, 0.58, 43.97], [1.36, 0.59, 43.88], [3.93, 0.59, 41.86], [1.78, 0.58, 41.77], [1.32, 2.18, 40.84], [4.62, 2.19, 40.68], [2.05, 2.19, 39.14], [3.89, 2.18, 38.97], [4.35, 0.58, 38.04], [1.36, 0.59, 37.95], [3.93, 0.57, 35.94], [1.79, 0.6, 35.84], [1.32, 2.19, 34.91], [4.62, 2.2, 34.81], [2.03, 2.22, 33.17], [3.9, 2.22, 33.12], [4.35, 0.63, 32.17], [1.34, 0.56, 32.03]], "relaxed_positions_A": [[1.29, 7.73, 6.85], [1.28, 3.78, 7.33], [3.86, 5.86, 8.08], [1.29, 0.98, 8.55], [3.86, 9.0, 9.2], [3.86, 3.12, 10.18], [1.29, 6.47, 10.54], [1.28, 0.75, 11.7], [3.86, 8.6, 12.4], [1.29, 3.81, 12.46], [3.86, 5.54, 13.23], [3.86, 1.68, 14.31], [1.29, 7.89, 14.61], [1.29, 4.03, 15.69], [3.86, 5.76, 16.46], [1.29, 0.97, 16.52], [3.86, 8.82, 17.28], [3.86, 3.11, 18.37], [1.29, 6.46, 18.67], [1.29, 0.75, 19.75], [3.86, 8.6, 20.51], [1.29, 3.81, 20.57], [3.86, 5.54, 21.34], [3.86, 1.68, 22.42], [1.29, 7.89, 22.72], [1.29, 4.03, 23.8], [3.86, 5.76, 24.57], [1.29, 0.97, 24.63], [3.85, 8.78, 25.33], [3.88, 3.1, 26.48], [1.36, 6.4, 27.02], [1.27, 0.52, 27.91], [3.76, 8.44, 28.36], [1.44, 3.67, 28.91], [4.01, 5.65, 29.98], [3.97, 1.95, 30.13], [3.8, 3.77, 53.56], [1.75, 3.77, 53.65], [1.34, 5.36, 52.77], [4.64, 5.36, 52.52], [2.06, 5.36, 51.0], [3.89, 5.36, 50.79], [4.37, 3.77, 49.9], [1.37, 3.77, 49.83], [3.93, 3.77, 47.8], [1.79, 3.77, 47.71], [1.32, 5.36, 46.78], [4.62, 5.37, 46.62], [2.05, 5.37, 45.08], [3.9, 5.36, 44.91], [4.36, 3.77, 43.98], [1.36, 3.77, 43.9], [3.93, 3.77, 41.87], [1.79, 3.77, 41.78], [1.32, 5.36, 40.85], [4.62, 5.37, 40.69], [2.05, 5.37, 39.15], [3.9, 5.36, 38.98], [4.36, 3.77, 38.05], [1.36, 3.77, 37.97], [3.93, 3.78, 35.97], [1.79, 3.77, 35.85], [1.32, 5.35, 34.91], [4.62, 5.35, 34.77], [2.04, 5.32, 33.17], [3.9, 5.31, 33.07], [4.31, 3.77, 32.04], [1.35, 3.77, 31.82], [3.8, 6.96, 53.56], [1.75, 6.96, 53.65], [1.34, 8.55, 52.77], [4.64, 8.55, 52.52], [2.06, 8.55, 51.0], [3.89, 8.55, 50.79], [4.37, 6.96, 49.9], [1.37, 6.96, 49.83], [3.93, 6.96, 47.8], [1.79, 6.96, 47.71], [1.32, 8.55, 46.78], [4.62, 8.56, 46.62], [2.05, 8.56, 45.08], [3.9, 8.55, 44.91], [4.36, 6.96, 43.98], [1.36, 6.96, 43.9], [3.93, 6.96, 41.87], [1.79, 6.96, 41.78], [1.32, 8.55, 40.85], [4.62, 8.56, 40.69], [2.05, 8.56, 39.15], [3.9, 8.55, 38.98], [4.36, 6.96, 38.05], [1.36, 6.96, 37.97], [3.93, 6.97, 35.93], [1.78, 6.95, 35.84], [1.32, 8.56, 34.94], [4.63, 8.55, 34.74], [2.08, 8.57, 33.23], [3.92, 8.56, 32.99], [4.33, 6.91, 32.11], [1.3, 6.98, 32.12], [3.8, 0.58, 53.56], [1.75, 0.58, 53.65], [1.34, 2.17, 52.77], [4.64, 2.17, 52.52], [2.06, 2.17, 51.0], [3.89, 2.17, 50.79], [4.37, 0.58, 49.9], [1.37, 0.58, 49.83], [3.93, 0.58, 47.8], [1.79, 0.58, 47.71], [1.32, 2.17, 46.78], [4.62, 2.18, 46.62], [2.05, 2.18, 45.08], [3.9, 2.17, 44.91], [4.36, 0.58, 43.98], [1.36, 0.58, 43.9], [3.93, 0.58, 41.87], [1.79, 0.58, 41.78], [1.32, 2.17, 40.85], [4.62, 2.18, 40.69], [2.05, 2.18, 39.15], [3.9, 2.17, 38.98], [4.36, 0.58, 38.05], [1.36, 0.58, 37.97], [3.94, 0.57, 35.93], [1.79, 0.59, 35.85], [1.32, 2.19, 34.91], [4.62, 2.19, 34.8], [2.04, 2.22, 33.18], [3.91, 2.23, 33.11], [4.35, 0.63, 32.15], [1.34, 0.57, 32.05]], "largest_force_eV_per_A": 0.02}, "run_times": ["structure search with the learned potential PET-MAD and D3 (132 atoms): 278 s on 16 vCPUs (AMD EPYC).", "r²SCAN+rVV10 potentials and edges of a bulk crystal in our DFT code, 2 runs (8 to 12 atoms): 5 to 7 s each on 16 vCPUs (AMD EPYC).", "HSE06 band edges of a bulk crystal in our DFT code, 2 runs (8 to 12 atoms): 9 to 15 s each on 16 vCPUs (AMD EPYC, Intel Xeon).", "r²SCAN+rVV10 relaxation of a slab in our DFT code, 3 runs (36 to 132 atoms): 38 to 294 s each on 16 vCPUs (AMD EPYC).", "r²SCAN+rVV10 single point of a slab in our DFT code, 3 runs (36 to 132 atoms): 13 to 181 s each on 16 vCPUs (AMD EPYC, Intel Xeon)."]}